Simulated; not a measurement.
{"material": "amorphous Y₄₄Si₃₄Al₂₂ oxide", "family": "silicate, aluminate and oxynitride glasses", "design": {"Al": 22, "Mg": 0, "Sr": 0, "La": 0, "Y": 44, "Sc": 0, "Ta": 0, "Ti": 0, "nitrogen": 0}, "nominal_atomic_percent": {"Y": 16.48, "Si": 12.73, "Al": 8.24, "O": 62.55}, "method": "One small cell of this glass, which a learned potential quenched from the melt. r²SCAN in the DFT code relaxed the atoms without spin, in a cell whose volume the potential had set, and HSE06 was run on the result. A gap lies between a cell's highest filled and lowest empty levels at Γ, so tail and defect states count. The formation energy is from the elements' crystals and O₂ and N₂ molecules, with no correction. The quench is many orders of magnitude faster than any real melt's, and the glass has no hydrogen or pores, so a deposited film may be denser or lighter. This composition may crystallise or unmix when it is really melted.", "check_against_measurements": "None of these values has been checked against measurements.", "atoms_in_the_cell": {"Al": 7, "O": 50, "Si": 10, "Y": 13}, "shows_crystalline_order": false, "formation_energy_ev_per_atom": -3.365, "r2scan_gap_ev": 4.513, "hse06_gap_ev": 5.559, "relaxation": {"converged": true, "steps": 7, "energy_change_ev": -0.113, "largest_force_left_ev_per_angstrom": 0.027}, "structure_from_the_learned_potential": {"cubic_cell_side_angstrom": 10.183, "positions_angstrom": {"Al": [[10.069, 8.904, 5.1], [10.087, 2.252, 0.597], [5.173, 0.646, 0.173], [2.114, 3.687, 3.913], [7.378, 2.344, 8.716], [6.31, 6.82, 9.5], [9.836, 1.544, 3.778]], "O": [[10.176, 1.594, 7.206], [8.624, 2.762, 9.93], [3.763, 7.185, 4.877], [0.666, 4.772, 4.321], [8.869, 9.697, 6.076], [0.841, 0.999, 10.109], [5.524, 2.03, 6.773], [6.014, 1.467, 3.436], [4.461, 9.878, 6.183], [3.288, 4.02, 8.576], [0.333, 4.962, 8.58], [9.817, 9.423, 8.481], [5.151, 5.917, 0.295], [3.095, 7.352, 1.946], [0.216, 10.056, 3.801], [3.356, 4.71, 4.7], [2.558, 6.545, 7.792], [8.532, 2.178, 4.761], [1.784, 4.443, 6.72], [4.459, 0.548, 8.77], [5.247, 8.377, 2.908], [10.072, 7.425, 4.157], [7.817, 8.764, 2.668], [0.657, 3.777, 0.788], [6.727, 6.496, 3.7], [1.456, 8.755, 5.841], [7.476, 5.868, 8.522], [8.473, 5.345, 5.921], [5.801, 5.318, 6.569], [0.337, 6.195, 1.619], [9.437, 9.308, 0.87], [9.371, 1.835, 2.135], [4.319, 9.303, 0.724], [5.272, 7.784, 8.5], [1.521, 8.616, 0.071], [4.314, 1.715, 1.377], [2.8, 9.658, 2.994], [3.005, 1.719, 6.743], [2.311, 5.575, 10.124], [7.718, 0.825, 7.886], [2.598, 4.502, 2.282], [6.894, 0.16, 0.683], [1.078, 2.298, 4.479], [7.731, 3.54, 7.484], [6.673, 8.774, 5.069], [3.449, 2.271, 3.878], [7.504, 7.664, 0.289], [6.034, 2.499, 9.869], [5.275, 3.762, 2.482], [8.141, 4.562, 1.871]], "Si": [[4.347, 0.944, 7.236], [6.674, 8.106, 3.618], [7.813, 9.053, 1.049], [7.334, 5.067, 7.058], [9.226, 0.344, 7.443], [3.872, 8.793, 2.188], [4.698, 2.252, 2.884], [1.958, 5.058, 8.318], [1.471, 5.074, 1.253], [0.388, 9.673, 9.869]], "Y": [[6.921, 0.851, 5.451], [9.011, 5.16, 10.13], [9.976, 3.51, 6.258], [7.32, 2.586, 1.775], [0.91, 8.346, 2.316], [1.853, 6.477, 5.558], [3.381, 7.532, 9.686], [5.149, 7.732, 6.354], [2.407, 0.414, 5.004], [4.337, 3.897, 0.275], [8.9, 5.61, 3.666], [4.031, 3.762, 6.515], [4.498, 5.886, 3.2]]}}, "structure_relaxed_by_dft": {"cubic_cell_side_angstrom": 10.183, "positions_angstrom": {"Al": [[10.087, 8.91, 5.109], [10.053, 2.242, 0.575], [5.129, 0.603, 0.218], [2.111, 3.702, 3.915], [7.324, 2.357, 8.669], [6.27, 6.804, 9.522], [9.833, 1.555, 3.759]], "O": [[0.056, 1.547, 7.153], [8.59, 2.773, 9.912], [3.801, 7.197, 4.892], [0.656, 4.768, 4.308], [8.867, 9.695, 6.064], [0.82, 0.999, 10.081], [5.584, 2.05, 6.872], [6.04, 1.477, 3.474], [4.559, 9.904, 6.225], [3.33, 4.039, 8.538], [0.343, 4.864, 8.538], [9.833, 9.401, 8.448], [5.115, 5.914, 0.348], [3.054, 7.339, 1.975], [0.214, 10.063, 3.806], [3.355, 4.753, 4.66], [2.5, 6.545, 7.796], [8.553, 2.188, 4.772], [1.827, 4.438, 6.67], [4.462, 0.555, 8.806], [5.233, 8.349, 2.901], [10.091, 7.438, 4.155], [7.803, 8.79, 2.656], [0.592, 3.784, 0.815], [6.745, 6.507, 3.696], [1.461, 8.775, 5.859], [7.442, 5.851, 8.536], [8.49, 5.382, 5.934], [5.818, 5.317, 6.546], [0.34, 6.19, 1.636], [9.404, 9.332, 0.852], [9.341, 1.825, 2.116], [4.282, 9.264, 0.734], [5.212, 7.724, 8.51], [1.487, 8.613, 0.082], [4.341, 1.7, 1.428], [2.791, 9.644, 3.018], [3.06, 1.714, 6.762], [2.297, 5.518, 10.118], [7.758, 0.841, 7.872], [2.59, 4.456, 2.251], [6.853, 0.17, 0.683], [1.1, 2.291, 4.438], [7.78, 3.555, 7.465], [6.687, 8.792, 5.042], [3.51, 2.3, 3.957], [7.45, 7.683, 0.291], [6.02, 2.577, 9.862], [5.286, 3.765, 2.503], [8.131, 4.593, 1.85]], "Si": [[4.394, 0.958, 7.275], [6.673, 8.113, 3.6], [7.782, 9.069, 1.037], [7.342, 5.068, 7.047], [9.252, 0.338, 7.42], [3.848, 8.77, 2.202], [4.726, 2.256, 2.926], [1.968, 5.024, 8.275], [1.457, 5.062, 1.254], [0.365, 9.672, 9.854]], "Y": [[6.936, 0.86, 5.472], [9.008, 5.124, 10.1], [9.992, 3.51, 6.298], [7.306, 2.631, 1.734], [0.9, 8.378, 2.318], [1.87, 6.491, 5.554], [3.344, 7.49, 9.685], [5.192, 7.736, 6.348], [2.4, 0.443, 5.041], [4.277, 3.885, 0.292], [8.926, 5.61, 3.658], [4.048, 3.753, 6.465], [4.53, 5.893, 3.183]]}}, "run_times": ["a learned potential's quench at 7 K/ps in LAMMPS, 4 melts to a run, 4 runs (398 to 403 atoms): 3,659 to 4,357 s each on 4 vCPUs (AMD EPYC).", "a learned potential's quench of 6 small cells in LAMMPS (80 atoms): 212 s on 4 vCPUs (AMD EPYC).", "r²SCAN relaxation, 6 runs (80 to 83 atoms): 38 to 62 s each on 16 vCPUs (Intel Xeon).", "r²SCAN single point, 6 runs (80 to 83 atoms): 9 to 16 s each on 16 vCPUs (Intel Xeon).", "HSE06 single point, 6 runs (80 to 83 atoms): 23 to 42 s each on 16 vCPUs (Intel Xeon)."]}